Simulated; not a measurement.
{"formula": "CuCoSe4", "space_group": "P2_1/c", "property": "a calculation that gave no result", "of": {"calculation": "magnetocrystalline anisotropy", "settings": {"functional": "r2SCAN", "self-consistent": false}}, "method": {"name": "magnetocrystalline anisotropy, for the crystal as relaxed in r²SCAN", "program": "dft"}, "notes": ["The remaining notes are on the crystal's structure and ground state.", "Without a U, r²SCAN can turn an insulating sulfide or selenide with moments into a metal, as r²SCAN did GaV₄S₈ in our tests, though most such metals had no gap in HSE06 either.", "r²SCAN can give a metal moments that are too large, or that the real one lacks, and can choose the wrong order."], "structure": {"cell": {"a": 6.083, "b": 5.94, "c": 5.953, "beta": 91.32}, "sites": [["Cu", "2a", 0, 0, 0], ["Co", "2d", 0.5, 0, 0.5], ["Se", "4e", 0.1238, 0.1072, 0.3906], ["Se", "4e", 0.3983, 0.6257, 0.374]], "relaxed_in": "r²SCAN", "starting_structure": "a guess, made by putting other elements into another crystal's structure, and relaxing or resizing it with learned potentials"}, "ground_state": {"method": "r²SCAN", "program": "dft", "energy_above_hull_meV_per_atom": 18, "magnetic_order": "ferromagnetic"}, "notes_on_the_results": {"notes": ["The anisotropy is not settled, since the spins' response to spin–orbit coupling comes out unstable. An unstable response may be the method's fault, or the calculated collinear order may be no minimum."]}, "run_times": {"this_calculation": ["r²SCAN single point with force-theorem magnetic anisotropy, stopped by an error, 3 runs (12 atoms, 216 k-points, spin-polarised): 80 s to 4.0 min each on 16 vCPUs (AMD EPYC), summing to 6.8 min."]}}